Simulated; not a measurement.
{"formula": "Zr3Cu4Sn6", "space_group": "I4/mmm", "property": "Bader charges", "method": {"name": "r²SCAN, with Bader's analysis of the density", "program": "our DFT code", "known_error": "In our tests on over 100 crystals, our DFT code's and VASP's mean charges of an element differed by 0.01 e in the median, and by about 0.3 e at most, in perchlorates, where our DFT code's match a calculation with all the electrons."}, "notes": ["Sites are numbered by element in the order of the structure's list, and are given only where an element's atoms differ by 0.05 e or more.", "A Bader charge is not an oxidation state: in a salt it's usually smaller, and in an alloy it also counts how the atoms share the space.", "Our own script averages the atoms' charges, and gives any maximum of the density on a bond between two like atoms of a non-metal or metalloid to those atoms.", "Electrons between the atoms, as in an electride, count as an atom's unless the density has a maximum there.", "The values leave out spin–orbit coupling."], "values": {"mean_charges_e": {"Zr": 1.36, "Cu": -0.27, "Sn": -0.5}, "charges_of_unlike_sites_e": {"Sn1": -0.47, "Sn2": -0.53, "Sn3": -0.5}, "mean_basin_volumes_Å3": {"Zr": 16.8, "Cu": 14.9, "Sn": 24.1}}, "structure": {"cell": {"a": 4.111, "c": 30.119}, "sites": [["Zr", "2a", 0, 0, 0], ["Zr", "4e", 0, 0, 0.3275], ["Cu", "8g", 0, 0.5, 0.0947], ["Sn", "4d", 0, 0.5, 0.25], ["Sn", "4e", 0, 0, 0.1491], ["Sn", "4e", 0, 0, 0.4544]], "relaxed_in": "r²SCAN", "starting_structure": "a guess, made by putting other elements into another crystal's structure, and relaxing or resizing it with learned potentials"}, "ground_state": {"method": "r²SCAN", "program": "our DFT code", "energy_above_hull_meV_per_atom": 78, "magnetic_order": "none"}, "run_times": {"this_property": ["Our DFT code, r²SCAN single point with Bader charges (13 atoms, 400 k-points): 58 s on 4 vCPUs (Intel Xeon)."]}}